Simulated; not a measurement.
{"formula": "CsLaSe4", "space_group": "P4/nbm", "property": "band gap", "method": {"name": "HSE06, without phonons or spin–orbit coupling, but for the values that name the coupling", "program": "dft", "known_error": "In our tests on 150 semiconductors to which it gave 1 to 4 eV, HSE06 missed the measured gap by 0.3 eV on average, and was up to about 1 eV too narrow in ionic ones."}, "notes": ["HSE06's band edges were sought on its k-mesh, at points where the ground state's bands lie at or near their edges, and where its own levels pointed to a narrower gap. So a place that symmetry doesn't fix is usually taken from those bands, and is only rough.", "Coordinates of k are in the reciprocal axes of the conventional cell."], "structure": {"origin_choice": 2, "cell": {"a": 6.46, "c": 9.04}, "sites": [["Cs", "2a", 0.25, 0.25, 0], ["La", "2b", 0.25, 0.25, 0.5], ["Se", "8m", 0.119, 0.881, 0.2994]], "relaxed_in": "r²SCAN+rVV10", "starting_structure": "a guess, made by putting other elements into a structure that a learned potential had relaxed, and scaling its cell"}, "values": {"band_gap_eV": 1.61, "gap_type": "indirect", "valence_top_at": "Γ", "conduction_bottom_at": "near k = (0.28, 0.28, 0)", "least_direct_gap_eV": 2.27, "least_direct_gap_at": "near k = (0.27, 0.27, 0.07)", "band_gap_with_spin_orbit_eV": 1.59}, "ground_state": {"method": "r²SCAN+rVV10", "program": "dft", "energy_above_hull_meV_per_atom": 11, "band_gap_eV": 1.14, "magnetic_order": "none"}, "notes_on_the_results": {"notes": ["The gap with spin–orbit coupling is HSE06's, less the 0.02 eV that the coupling takes from the gap in r²SCAN on this structure."]}, "run_times": {"this_property": ["HSE06 single point with band energies (12 atoms, 75 k-points, bands at 6 k-points): 54 s on 16 vCPUs (Intel Xeon).", "r²SCAN single point, 2 runs (12 atoms): 12 s (96 k-points) and 16 s (36 k-points) on 4 vCPUs.", "r²SCAN single point with band energies, 3 runs (12 atoms, 36 k-points): from 24 s (bands at 43 k-points) to 27 s (bands at 26 k-points) on 4 vCPUs (Intel Xeon), summing to 76 s.", "r²SCAN+SOC single point with band energies (12 atoms, 36 k-points, with a search for the band edges over many further k-points): 9 s on 16 vCPUs (AMD EPYC).", "Together these used 24 vCPU-minutes.", "Of these, the runs added for a study of the band edges with spin–orbit coupling (methods run: r²SCAN, r²SCAN+SOC) used 9.3 vCPU-minutes.", "A calculation may also rest on runs that weren't added for it."]}}